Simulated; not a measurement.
{"reaction": "C6H5NH2 + Si(NH2)(OSiH3)3 → NH3 + Si(OSiH3)3(NHC6H5)", "site": "Si(NH2)(OSiH3)3 stands for an amino group on oxide. The surface is silicon oxynitride.", "what": "Exchange. It breaks H–N and Si–N, and makes H–N and Si–N.", "about": "In area-selective deposition, unwanted growth often starts at a few sites or flaws of the surface that should stay bare. This is one first reaction at such a site, of a precursor, a fragment of one, an inhibitor, a co-reactant or a by-product. The second reactant is a small molecule that stands for one site of a surface, and its other groups only cap the bonds that would go on into the solid. It's free in the gas, so it lacks the solid's stiffness, crowding and neighbouring sites, and a cap that bends round and binds can set a value or a trend. Each molecule is taken as a monomer, though some dimerise, as many of Al's do. The entropies and rates are those of two free molecules, so they don't give a chance of sticking to a surface. The reaction was listed by rule, so the same pair may react faster in another way, and its molecules may never have been made. A complex may be held by a cap, and needn't be the lowest. Formulas show which atoms were joined at the start, and no multiple bonds.", "method": {"program": "PySCF 2.15.1, in Gaussian basis sets with density fitting. Elements beyond Kr have scalar-relativistic core potentials, and lighter ones no relativity.", "search": "The learned potential OrbMol-v2 searched each molecule's shapes, conformers and spins. It sought the path from random guesses with the bonds half made, and by drawing the free molecules together, and followed each saddle down on both sides. Isomers of one complex are taken to interconvert freely.", "structures": "The lowest few forms of each molecule and the lowest path's saddles were relaxed in ωB97X-D3(BJ), in def2-TZVP with def2-SVP on C and H. So were that path's intermediates, and the reactants' complex and the deepest one where the potential binds them by over 34 kJ/mol, in one whole spin. That functional also gave the harmonic vibrations (by finite differences), the dipoles, the Mayer bond orders and the Hirshfeld charges, whose free atoms are spherical, spin-restricted Hartree–Fock ones.", "energies": "Single points on those structures in def2-TZVPD, with no counterpoise correction. ωB97M-V is the main method, and each molecule has the spin that is lowest in it. Open shells are unrestricted, and so is a singlet saddle, pair's complex or molecule with a partly filled d shell, where ωB97X-D3(BJ) finds that lower. Those states were tested for stability only in that functional, from which the others start. The d⁰ molecules of Cr, Ru and Os were tested too, unless a doubt says otherwise, but are taken as open shells only where all four functionals prefer that by 8 kJ/mol or more, since exact exchange favours it. Other singlet molecules are restricted and untested. r²SCAN has no exact exchange, and usually puts barriers too low. Spin–orbit coupling is left out, but for the levels of free O, OH and halogen atoms, which are from separate first-order PBE0 runs in our DFT code.", "thermal_terms": "Ideal gases at 1 bar, of rigid rotors with unscaled harmonic vibrations, each in one conformer. The entropy of modes under about 100 cm⁻¹ is damped by Grimme's formula. All the methods share these terms.", "rates": "Transition-state theory from the free reactants over each saddle, with Eckart's tunnelling. That is in series with their meeting, as hard spheres 5 Å across, and with the products' parting, by detailed balance with such a meeting (or for a single product, with its falling apart at kT/h). They're forward rates, in the limit of high pressure, with any complex in a steady state. An error of 10 kJ/mol changes one eightfold at 300 °C. The shared entropies' error can be tenfold too, and isn't in the spread."}, "known_errors": ["Against measurements on small molecules, ωB97M-V missed three of our five marks. Its reaction enthalpies are off by 7 kJ/mol on average (8%) in 27 cases with no transition metal, which passed, and by 20 (24%) in 14 with one, which missed. Its 16 rates of abstraction are off threefold on average, which passed. Its 12 other rates are off twentyfold, and their changes between like cases by 106%, which missed. The worst are its only two of transition metals: Ti(NMe2)4 with NH3 is ten million times too slow, for no known reason, and Fe(CO)4 with H2, which changes spin, 20,000 times too fast. Its 20 activation energies are off by 7 kJ/mol (42%), which missed. In that order CCSD(T), which lacks that Ti case, is off by 6%, 16%, elevenfold, eightfold and 21%. Four more cases have no calculated rate. Nearly all the rates are of silanes and germanes, and none is of Mo, W, Ru, Rh or Ir, nor of an exchange between centres, a silylation, an addition to an oxo or a transfer of O.", "In 47 random cases with a rate, most of them small, a separate search from other random starts gave one over ten times higher in 1 (2%), by 300,000 times, and over ten times lower in 2.", "DFT refines only the potential's lowest saddle for a stage, unless that fails. ", "No site's model was checked against a measurement on a surface. So a small difference between two sites may be chance."], "molecules": {"C6H5NH2": {"spin": "singlet", "reacting_bonds": ["H–N 1.01 Å, order 0.98"], "dipole_D": 1.51, "symmetry_number": 1}, "Si(NH2)(OSiH3)3": {"spin": "singlet", "reacting_bonds": ["Si–N 1.70 Å, order 1.31"], "charges_e": ["Si +0.58"], "dipole_D": 1.16, "symmetry_number": 1}, "NH3": {"spin": "singlet", "reacting_bonds": ["H–N 1.01 Å, order 1.00"], "dipole_D": 1.7, "symmetry_number": 3}, "Si(OSiH3)3(NHC6H5)": {"spin": "singlet", "reacting_bonds": ["Si–N 1.71 Å, order 1.18"], "charges_e": ["Si +0.59"], "dipole_D": 1.38, "symmetry_number": 1}}, "reaction_enthalpy_at_298_K_kJ_mol": {"ωB97M-V": -8.5, "PW6B95-D3(BJ)": -11.6, "PBE0-D3(BJ)": -8.9, "r²SCAN-D4": -7.7, "range": "3.9 kJ/mol, 43% of their mean size", "signs": "agree"}, "of_which_zero_point_kJ_mol": -2.1, "reaction_entropy_at_298_K_J_mol_K": -45.3, "ωB97M-V_reaction_free_energy_at_1_bar_kJ_mol": {"100 °C": 9.0, "200 °C": 14.4, "300 °C": 20.1, "400 °C": 25.8}, "paths": [{"whole_spin": "singlet", "tries": 248, "path": "The lowest found. A lower one may exist.", "stages": [{"saddle_between": "the reactants' complex and the products' complex, by descents on the potential, whose saddle is like this one", "imaginary_mode_cm-1": "1302i", "enthalpy_over_the_free_reactants_at_298_K_kJ_mol": {"ωB97M-V": 106.8, "PW6B95-D3(BJ)": 105.2, "PBE0-D3(BJ)": 96.7, "r²SCAN-D4": 100.4, "range": "10.1 kJ/mol, 10% of their mean size", "signs": "agree"}, "of_which_zero_point_kJ_mol": 2.1, "entropy_at_298_K_J_mol_K": -241.5, "parting": ["H–N 1.22 Å, order 0.49", "Si–N 1.90 Å, order 0.99"], "forming": ["H–N 1.38 Å, order 0.39", "Si–N 1.92 Å, order 0.77"], "charge_on_the_first_reactants_atoms_e": 0.22, "structure_Å": "N 0.00 0.00 0.00; H 0.58 -0.68 0.84; H -0.30 -0.57 -0.78; C -1.01 0.94 0.36; C -0.74 1.91 1.34; H 0.24 1.92 1.83; C -1.72 2.85 1.67; H -1.49 3.60 2.43; C -2.96 2.83 1.04; H -3.72 3.57 1.31; C -3.23 1.86 0.08; H -4.20 1.84 -0.42; C -2.26 0.92 -0.27; H -2.47 0.17 -1.04; N 1.93 -0.81 1.10; H 2.33 -0.49 1.98; H 2.41 -1.65 0.82; Si 1.83 0.53 -0.25; O 2.54 1.63 0.77; Si 2.82 3.23 0.44; H 3.55 3.75 1.63; H 3.68 3.41 -0.75; H 1.57 4.00 0.29; O 2.64 -0.42 -1.33; Si 3.03 -0.05 -2.89; H 3.83 1.19 -2.98; H 3.82 -1.19 -3.41; H 1.81 0.09 -3.73; O 1.40 1.74 -1.40; Si 0.26 2.34 -2.37; H -0.65 1.27 -2.86; H -0.56 3.37 -1.68; H 0.91 2.96 -3.56"}], "lowest_complexes_found": [{"what": "the reactants' complex", "enthalpy_over_the_free_reactants_at_298_K_kJ_mol": {"ωB97M-V": -29.7, "PW6B95-D3(BJ)": -31.0, "PBE0-D3(BJ)": -29.1, "r²SCAN-D4": -26.1, "range": "4.9 kJ/mol, 17% of their mean size", "signs": "agree"}, "entropy_at_298_K_J_mol_K": -199.1, "parting": ["H–N 1.01 Å, order 0.95", "Si–N 1.71 Å, order 1.26"], "forming": ["H–N 2.37 Å, order 0.03", "Si–N 3.35 Å, order 0.02"], "charge_on_the_first_reactants_atoms_e": 0.09}]}], "rates": {"°C": [100, 200, 300, 400], "log10_rate_constant_cm3_per_molecule_and_s": {"ωB97M-V": [-33.4, -30.2, -28.1, -26.6], "PW6B95-D3(BJ)": [-33.2, -30.1, -28.0, -26.4], "PBE0-D3(BJ)": [-32.0, -29.1, -27.2, -25.8], "r²SCAN-D4": [-32.5, -29.5, -27.5, -26.1], "range": [1.4, 1.1, 0.9, 0.8]}, "ωB97M-V_log10_chance_per_collision": [-23.8, -20.7, -18.7, -17.1], "ωB97M-V_limited_at_300_°C_by": "a saddle", "ωB97M-V_tunnelling_factor_at_the_highest_saddle": [3.7, 2.1, 1.6, 1.4]}, "run_times": ["search over shapes, conformers and spins, with the learned potential OrbMol-v2, 3 runs (4 to 19 atoms): 12 to 65 s each on 4 vCPUs (AMD EPYC, Intel Xeon).", "ωB97X-D3(BJ) relaxations and vibrations, and single points in four functionals, in PySCF, 2 runs (4 to 14 atoms): 16 to 452 s each on 4 vCPUs (AMD EPYC).", "ωB97X-D3(BJ) relaxations and vibrations, and single points in four functionals, in PySCF (19 atoms): 1,183 s on 16 vCPUs (AMD EPYC).", "search over shapes, conformers and spins, with the learned potential OrbMol-v2 (29 atoms): 130 s on 16 vCPUs (Intel Xeon).", "ωB97X-D3(BJ) relaxations and vibrations, and single points in four functionals, in PySCF (29 atoms): 2,360 s on 32 vCPUs (AMD EPYC).", "search for a reaction's path, with the learned potential OrbMol-v2, 2 runs (33 atoms): 1,609 to 1,818 s each on 16 vCPUs (AMD EPYC).", "ωB97X-D3(BJ) saddle search and vibrations, and single points in four functionals, in PySCF (33 atoms): 3,815 s on 32 vCPUs (AMD EPYC).", "ωB97X-D3(BJ) relaxation of a complex, its vibrations, and single points in four functionals, in PySCF (33 atoms): 4,299 s on 32 vCPUs (Intel Xeon)."]}